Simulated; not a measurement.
{"property": "local vibrational modes of a defect", "host": "α-Al₂O₃", "formula": "Al2O3", "defect": "C on a site of Al paired with an interstitial O", "symbol": "C_Al–O_i", "charge": "+1", "space_group_of_the_host": "R-3c", "series": ["Local modes of C on a site of Al paired with another defect, in α-Al₂O₃", "Local modes of C_Al–O_i in α-Al₂O₃, by charge", "Local modes of C_Al–O_i(+1) across hosts"], "method": "Every value is calculated by DFT, and not measured, in the plane-wave PAW program VASP 6.6.1, and is in the meta-GGA r²SCAN unless it's under another method's name. The cell has 80 sites, on the lattice of r²SCAN in our DFT code, with one mean-value k-point, a cutoff of 500 eV and the PAW files Al, C_GW_new and O_GW_new. Its charge has a uniform background, and its forces no correction for that. Each run began with a rough one in PBEsol, from neutral atoms, whose mismatch in charge can set off a BRMIX warning there. The form and spin that it starts from were the lowest at this charge in HSE06, in a search of many sites, shapes and spins in our DFT code, on an earlier build, in which this charge is stable for some Fermi levels. That leaves out states whose carrier spreads into the host's bands. Such a search misses a lower form in about 4% of cases. r²SCAN relaxed that start, and moved each light atom (C#1 and O#2) by ±0.02 Å along three axes. The other force constants began as the perfect supercell's in r²SCAN, with guessed springs for new bonds. Those that a local mode needs were then calculated, by further moves along it, until at least 95% of it lay along calculated moves. That analysis is by our own code. To compare methods, the screened hybrid HSE06 and the GGAs PBEsol and RPBE were each set to relax the defect in that cell, and to move it there along the highest of those modes, up to three (only the highest of a degenerate set), allowing for a small change in their shape. All keep that one lattice. Each method's own would change its values. There is no dispersion term, spin–orbit coupling, temperature or zero-point expansion of the lattice.", "lab_check": "For modes of heavier atoms, r²SCAN passed a check against 45 measured lines in semiconductors, with none in an oxide. It found no mode for one. Its harmonic values of the rest were 2.0% off on average and 9% at worst, and its changes between defects in one host were 8% off, with the right sign in 269 of the 270 that were over 3%. HSE06 was about 2% off, and PBEsol and RPBE 3 to 4% too low. Over both H and heavier atoms, 45 isotope shifts were 4.6% off. Most of the measured lines were read in abstracts, reviews and tables, and no mode in a gap of the host's bands was among them.", "known_error": "In 95 defects in oxides, nitrides and other crystals with wide gaps, a cell of about twice this size changed local modes by 0.5% on average and 2.6% at most, but for one that relaxed otherwise. A 2×2×2 k-mesh changed those of about 120 defects by 0.2% on average and 3% at most. Harder PAW files at 950 eV changed 115 defects' modes by 0.5% on average and 7% at most. Moving every atom changed three defects' by at most 0.2%. A mode near a band's edge can count as local in one cell and not in another, and one can be missed if it's weakly localised, above all in a gap, or if it lies mostly on a displaced neighbour. Under 1,000 cm⁻¹ HSE06's values, which come from its forces, are now and then rough. ", "definitions": "A local mode here lies outside the perfect crystal's phonon bands (over 1% above their top, or in a gap and 2.5% clear of them), and has at least 30% of its kinetic energy on the light atoms and their neighbours. The defect's other atoms may have modes of their own, which are given apart, and only where they were calculated and lie over 2% above the bands. The point group is that of the atoms within about 3 Å of the defect, to 0.05 Å. Modes that it makes degenerate are given as one, at their mean, since the cell's shape and its k-points can split them, and can lower the point group too. Wavenumbers are harmonic unless they're called anharmonic, and are for each element's commonest isotope. Whether a mode shows in infrared absorption or Raman scattering isn't calculated. A light atom's force constants and own wavenumbers are with every other atom held, along its three principal axes, and aren't lines of a spectrum. Its quartiles are those of the wavenumbers among which its kinetic energy along that axis is shared once all atoms move. Inside the host's bands these are rough, since they rest mostly on the perfect crystal's force constants, and are no sharp lines. A small v is a vacancy.", "structure_in_r²SCAN": {"shape": "One C lies 0.79 Å from a 6-fold site of Al, with 4 O at 1.38 to 1.42 Å. One O lies 0.79 Å from a 6-fold site of Al, with 1 C at 1.40 Å and 1 O at 1.47 Å. Those two atoms are 1.40 Å apart.", "point_group": "C1", "atoms_Å": {"C#1": "0.000 0.000 0.000", "O#2": "0.451 -1.004 0.867", "O#3": "-0.428 1.009 0.833", "O#4": "-0.963 -0.483 -0.910", "O#5": "0.967 0.603 -0.850", "O#6": "-0.535 -2.076 1.034"}, "largest_force_left_eV/Å": 0.009}, "electrons_in_r²SCAN": {"net_spin_μB": 0, "least_gap_within_one_spin_at_the_k_point_eV": 3.77, "energies_of_other_net_spins_above_it_unrelaxed_eV": {"2 μB": 3.55}}, "top_of_the_host's_phonon_bands_in_r²SCAN": "877 cm⁻¹, from the force constants of a perfect cell of 190 sites. Those lack the long-range field of the longest longitudinal optical waves, which may lie higher, or in a gap. Without that field a gap among the optical bands can also close, and a mode in it then isn't listed.", "local_modes": [{"r²SCAN_wavenumber_cm⁻¹": 1132, "degeneracy": 1, "lies": "29% above the host's phonon bands", "motion": "It mainly stretches O#3–C#1.", "shares_of_its_kinetic_energy": {"C#1": 0.73, "O#3": 0.14, "O#5": 0.02}, "moves_for_a_longest_of_1": {"C#1": "0.18 -0.92 -0.34", "O#2": "-0.01 0.12 -0.02", "O#3": "-0.12 0.31 0.19", "O#4": "-0.01 0.14 0.01", "O#5": "-0.03 0.14 0.05"}, "changes_of_bonds_with_those_moves": {"C#1–O#3": 1.32, "C#1–O#2": -0.6, "C#1–O#4": -0.46}, "direction_of_C#1's_move": "70° from the c axis", "isotopes_in_r²SCAN": [{"change": "¹³C in place of ¹²C at C#1", "wavenumber_cm⁻¹": 1100, "shift_cm⁻¹": -31.8}, {"change": "¹⁸O in place of ¹⁶O at O#3", "wavenumber_cm⁻¹": 1124, "shift_cm⁻¹": -7.9}], "by_method_cm⁻¹": {"r²SCAN": 1132, "HSE06": 1185, "PBEsol": 1107, "RPBE": 1101}, "methods'_range_as_%_of_their_mean": 7.4}, {"r²SCAN_wavenumber_cm⁻¹": 1087, "degeneracy": 1, "lies": "24% above the host's phonon bands", "motion": "It's shared by C#1 and O#2.", "shares_of_its_kinetic_energy": {"C#1": 0.7, "O#2": 0.15, "O#4": 0.04, "O#3": 0.02, "O#5": 0.02}, "moves_for_a_longest_of_1": {"C#1": "-0.76 0.10 -0.64", "O#2": "0.23 -0.24 0.24", "O#3": "0.09 0.08 0.10", "O#4": "0.17 0.00 0.13", "O#5": "0.14 0.01 0.06", "O#6": "0.00 0.05 -0.04"}, "changes_of_bonds_with_those_moves": {"C#1–O#3": 0.17, "C#1–O#2": 1.11, "C#1–O#4": -1.1, "C#1–O#5": 0.15}, "direction_of_C#1's_move": "50° from the c axis", "isotopes_in_r²SCAN": [{"change": "¹³C in place of ¹²C at C#1", "wavenumber_cm⁻¹": 1057, "shift_cm⁻¹": -29.5}, {"change": "¹⁸O in place of ¹⁶O at O#2", "wavenumber_cm⁻¹": 1078, "shift_cm⁻¹": -8.6}], "by_method_cm⁻¹": {"r²SCAN": 1087, "HSE06": 1160, "PBEsol": 1053, "RPBE": 1039}, "methods'_range_as_%_of_their_mean": 11.2}, {"r²SCAN_wavenumber_cm⁻¹": 1058, "degeneracy": 1, "lies": "21% above the host's phonon bands", "shares_of_its_kinetic_energy": {"C#1": 0.7, "O#3": 0.11, "O#4": 0.05, "O#2": 0.04}, "moves_for_a_longest_of_1": {"C#1": "-0.63 -0.44 0.64", "O#2": "0.11 0.16 -0.07", "O#3": "0.24 -0.05 -0.24", "O#4": "0.15 0.14 -0.09", "O#5": "0.09 0.07 -0.06", "O#6": "-0.04 0.01 -0.04"}, "changes_of_bonds_with_those_moves": {"C#1–O#3": -0.51, "C#1–O#2": -0.63, "C#1–O#4": -0.26, "C#1–O#5": 1.13, "O#2–O#6": 0.21}, "direction_of_C#1's_move": "51° from the c axis", "isotopes_in_r²SCAN": [{"change": "¹³C in place of ¹²C at C#1", "wavenumber_cm⁻¹": 1030, "shift_cm⁻¹": -28.7}, {"change": "¹⁸O in place of ¹⁶O at O#2", "wavenumber_cm⁻¹": 1056, "shift_cm⁻¹": -2.2}, {"change": "¹⁸O in place of ¹⁶O at O#3", "wavenumber_cm⁻¹": 1052, "shift_cm⁻¹": -6.0}], "by_method_cm⁻¹": {"r²SCAN": 1058, "HSE06": 1121, "PBEsol": 1027, "RPBE": 1008}, "methods'_range_as_%_of_their_mean": 10.7}, {"r²SCAN_wavenumber_cm⁻¹": 937, "degeneracy": 1, "lies": "7% above the host's phonon bands", "shares_of_its_kinetic_energy": {"O#2": 0.23, "O#3": 0.23, "O#5": 0.17, "O#4": 0.16, "O#6": 0.07, "C#1": 0.06}, "moves_for_a_longest_of_1": {"C#1": "0.09 0.01 -0.59", "O#2": "0.03 0.95 -0.31", "O#3": "0.45 -0.76 -0.45", "O#4": "0.56 0.30 0.55", "O#5": "-0.61 -0.20 0.58", "O#6": "-0.37 -0.40 0.09"}, "changes_of_bonds_with_those_moves": {"C#1–O#3": -0.59, "C#1–O#2": -0.52, "C#1–O#4": -1.16, "C#1–O#5": -1.27, "O#2–O#6": 1.3}, "direction_of_O#2's_move": "72° from the c axis", "isotopes_in_r²SCAN": [{"change": "¹³C in place of ¹²C at C#1", "wavenumber_cm⁻¹": 934, "shift_cm⁻¹": -2.8}, {"change": "¹⁸O in place of ¹⁶O at O#2", "wavenumber_cm⁻¹": 925, "shift_cm⁻¹": -11.2}]}], "light_atoms_in_r²SCAN": [{"atom": "C#1", "neighbours_Å": {"O#3": 1.377, "O#2": 1.401, "O#4": 1.411, "O#5": 1.421}, "principal_axes": [{"axis": "-0.03 0.98 0.20", "force_constant_eV/Å²": 45.3, "own_wavenumber_cm⁻¹": 1013, "quartiles_cm⁻¹": [1060, 1130, 1130]}, {"axis": "-0.47 0.17 -0.87", "force_constant_eV/Å²": 40.1, "own_wavenumber_cm⁻¹": 953, "quartiles_cm⁻¹": [780, 1090, 1090]}, {"axis": "0.88 0.12 -0.45", "force_constant_eV/Å²": 38.7, "own_wavenumber_cm⁻¹": 937, "quartiles_cm⁻¹": [750, 1060, 1060]}]}, {"atom": "O#2", "neighbours_Å": {"C#1": 1.401, "O#6": 1.466}, "angle_between_them_°": 112, "principal_axes": [{"axis": "0.12 -0.88 0.46", "force_constant_eV/Å²": 35.3, "own_wavenumber_cm⁻¹": 775, "quartiles_cm⁻¹": [460, 800, 940]}, {"axis": "0.85 0.33 0.41", "force_constant_eV/Å²": 25.2, "own_wavenumber_cm⁻¹": 655, "quartiles_cm⁻¹": [400, 680, 780]}, {"axis": "-0.51 0.35 0.79", "force_constant_eV/Å²": 8.77, "own_wavenumber_cm⁻¹": 386, "quartiles_cm⁻¹": [260, 310, 420]}]}], "bonds_by_method_Å": {"mean from C#1 to O#3, O#2, O#4 and O#5": {"r²SCAN": 1.402, "HSE06": 1.392, "PBEsol": 1.407, "RPBE": 1.415}, "O#2–C#1": {"r²SCAN": 1.401, "HSE06": 1.391, "PBEsol": 1.405, "RPBE": 1.408}}, "host_crystal": {"primitive_cell_Å": ["-4.7596 0.0000 0.0000", "2.3798 -4.1219 0.0000", "-2.3798 1.3740 4.3321"], "supercell_matrices": {"80 sites": [[-2, -2, 0], [-2, 0, 0], [0, 0, -2]]}}, "run_times": ["r²SCAN relaxation, force constants and local modes, in VASP, in the small cell (81 atoms): 2,863 s on 16 vCPUs (Intel Xeon).", "HSE06 relaxation and displacements, in VASP, in the small cell (81 atoms): 2,285 s on 16 vCPUs (Intel Xeon).", "PBEsol relaxation and displacements, in VASP, in the small cell (81 atoms): 496 s on 16 vCPUs (Intel Xeon).", "RPBE relaxation and displacements, in VASP, in the small cell (81 atoms): 470 s on 16 vCPUs (Intel Xeon).", "r²SCAN single point at another spin, in VASP, in the small cell (81 atoms): 172 s on 16 vCPUs (Intel Xeon)."]}